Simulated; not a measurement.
{"formula": "Ba2Mg12Si7", "space_group": "P-6", "property": "Bader charges", "method": {"name": "r²SCAN, with Bader's analysis of the density", "program": "our DFT code", "known_error": "In our tests on over 100 crystals, our DFT code's and VASP's mean charges of an element differed by 0.01 e in the median, and by about 0.3 e at most, in perchlorates, where our DFT code's match a calculation with all the electrons."}, "notes": ["Sites are numbered by element in the order of the structure's list, and are given only where an element's atoms differ by 0.05 e or more.", "A Bader charge is not an oxidation state: in a salt it's usually smaller, and in an alloy it also counts how the atoms share the space.", "Our own script averages the atoms' charges, and gives any maximum of the density on a bond between two like atoms of a non-metal or metalloid to those atoms."], "caution": "The crystal's structure or ground state is in some doubt; see the notes after the results.", "values": {"mean_charges_e": {"Ba": 1.2, "Mg": 1.53, "Si": -2.97}, "charges_of_unlike_sites_e": {"Si1": -3.04, "Si2": -2.92, "Si3": -2.99}, "mean_basin_volumes_Å3": {"Ba": 27.6, "Mg": 7.2, "Si": 45.5}}, "structure": {"cell": {"a": 11.01, "c": 4.378}, "sites": [["Ba", "1a", 0, 0, 0], ["Ba", "1d", "1/3", "2/3", 0.5], ["Mg", "3j", 0.0935, 0.3891, 0], ["Mg", "3j", 0.3913, 0.2141, 0], ["Mg", "3k", 0.0506, 0.7616, 0.5], ["Mg", "3k", 0.5436, 0.1187, 0.5], ["Si", "1e", "2/3", "1/3", 0], ["Si", "3j", 0.0771, 0.6318, 0], ["Si", "3k", 0.2615, 0.0414, 0.5]], "relaxed_in": "r²SCAN", "starting_structure": "a guess, made by putting other elements into another crystal's structure, and relaxing or resizing it with learned potentials"}, "ground_state": {"method": "r²SCAN", "program": "our DFT code", "energy_above_hull_meV_per_atom": 4, "magnetic_order": "none"}, "notes_on_the_results": {"notes": ["The remaining notes are on the crystal's structure and ground state.", "Learned potentials relaxed some other structures of this formula and put them higher, and DFT didn't calculate them, so one may still be lower.", "In r²SCAN, a gap as narrow as this crystal's is often half the real one, or less."]}, "run_times": {"this_property": ["Our DFT code, r²SCAN single point with Bader charges (21 atoms, 144 k-points): 13 s on 16 vCPUs (AMD EPYC)."]}}